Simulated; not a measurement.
{"reaction": "InF3 + SiF2 → In(SiF3)F2", "what": "Insertion in the gas: SiF2 inserts into the In–F bond.", "about": "One reaction of two uncharged molecules in the gas. The first is a precursor for atomic layer or chemical vapour deposition, a fragment of one or the product of its earlier exchanges, and the other a co-reactant, etchant, by-product or radical that it may meet. Such reactions run where doses overlap, and are only analogues of those on a surface. The reaction was listed by rule, so the same pair may react faster in another way, and its molecules may never have been made. Each is taken as a monomer, though some, such as BH3 and many of Al's, dimerise. Formulas show which atoms are joined, and no multiple bonds.", "method": {"program": "PySCF 2.15.1, in Gaussian basis sets with density fitting. Elements beyond Kr have scalar-relativistic core potentials, and lighter ones no relativity.", "search": "The learned potential OrbMol-v2 searched each molecule's shapes, conformers and spins. It sought the path from random guesses with the bonds half made, and by drawing the free molecules together, and followed each saddle down on both sides. Isomers of one complex are taken to interconvert freely.", "structures": "The lowest few forms of each molecule and the lowest path's saddles were relaxed in ωB97X-D3(BJ), in def2-TZVP with def2-SVP on C and H. So were that path's intermediates, and the reactants' complex and the deepest one where the potential binds them by over 34 kJ/mol, in one whole spin. That functional also gave the harmonic vibrations (by finite differences), the dipoles, the Mayer bond orders and the Hirshfeld charges, whose free atoms are spherical, spin-restricted Hartree–Fock ones.", "energies": "Single points on those structures in def2-TZVPD, with no counterpoise correction. ωB97M-V is the main method, and each molecule has the spin that is lowest in it. Open shells are unrestricted, and so is a singlet saddle, pair's complex or molecule with a partly filled d shell, where ωB97X-D3(BJ) finds that lower. Those states were tested for stability only in that functional, from which the others start. The d⁰ molecules of Cr, Ru and Os were tested too, unless a doubt says otherwise, but are taken as open shells only where all four functionals prefer that by 8 kJ/mol or more, since exact exchange favours it. Other singlet molecules are restricted and untested. r²SCAN has no exact exchange, and usually puts barriers too low. Spin–orbit coupling is left out, but for the levels of free O, OH and halogen atoms, which are from separate first-order PBE0 runs in our DFT code.", "CCSD(T)": "On restricted Hartree–Fock orbitals with a frozen core, in def2-TZVPP, plus MP2's change on going to def2-QZVPP. It isn't extrapolated to a complete basis. Transition metals' outer s and p shells, and the d shells of Ga to Br and In to I, are correlated in these valence bases with no counterpoise correction, which overbinds their saddles and complexes (by up to 26 kJ/mol, or 39%, in a few tests in MP2).", "thermal_terms": "Ideal gases at 1 bar, of rigid rotors with unscaled harmonic vibrations, each in one conformer. The entropy of modes under about 100 cm⁻¹ is damped by Grimme's formula. All the methods share these terms.", "rates": "Transition-state theory from the free reactants over each saddle, with Eckart's tunnelling. That is in series with their meeting, as hard spheres 5 Å across, and with the products' parting, by detailed balance with such a meeting (or for a single product, with its falling apart at kT/h). They're forward rates, in the limit of high pressure, with any complex in a steady state. An error of 10 kJ/mol changes one eightfold at 300 °C. The shared entropies' error can be tenfold too, and isn't in the spread."}, "known_errors": ["Against measurements on small molecules, ωB97M-V missed three of our five marks. Its reaction enthalpies are off by 7 kJ/mol on average (8%) in 27 cases with no transition metal, which passed, and by 20 (24%) in 14 with one, which missed. Its 16 rates of abstraction are off threefold on average, which passed. Its 12 other rates are off twentyfold, and their changes between like cases by 106%, which missed. The worst are its only two of transition metals: Ti(NMe2)4 with NH3 is ten million times too slow, for no known reason, and Fe(CO)4 with H2, which changes spin, 20,000 times too fast. Its 20 activation energies are off by 7 kJ/mol (42%), which missed. In that order CCSD(T), which lacks that Ti case, is off by 6%, 16%, elevenfold, eightfold and 21%. Four more cases have no calculated rate. Nearly all the rates are of silanes and germanes, and none is of Mo, W, Ru, Rh or Ir, nor of an exchange between centres, a silylation, an addition to an oxo or a transfer of O.", "In 47 random cases with a rate, most of them small, a separate search from other random starts gave one over ten times higher in 1 (2%), by 300,000 times, and over ten times lower in 2.", "DFT refines only the potential's lowest saddle for a stage, unless that fails. "], "molecules": {"InF3": {"spin": "singlet", "reacting_bonds": ["In–F 1.92 Å, order 0.91"], "charges_e": ["In +0.99"], "dipole_D": 0.01, "symmetry_number": 6}, "SiF2": {"spin": "singlet", "dipole_D": 1.09, "symmetry_number": 2}, "In(SiF3)F2": {"spin": "singlet", "reacting_bonds": ["In–Si 2.51 Å, order 0.91", "Si–F 1.58 Å, order 1.18"], "charges_e": ["In +0.73", "Si +0.49"], "dipole_D": 2.52, "symmetry_number": 2}}, "the_parted_bond_in_the_product": "In–F 3.39 Å, order 0.00", "reaction_enthalpy_at_298_K_kJ_mol": {"ωB97M-V": -268.2, "PW6B95-D3(BJ)": -278.5, "PBE0-D3(BJ)": -289.5, "r²SCAN-D4": -297.8, "CCSD(T)": -279.4, "range": "29.6 kJ/mol, 10% of their mean size", "signs": "agree"}, "of_which_zero_point_kJ_mol": 9.4, "reaction_entropy_at_298_K_J_mol_K": -158.1, "ωB97M-V_reaction_free_energy_at_1_bar_kJ_mol": {"100 °C": -208.5, "200 °C": -191.8, "300 °C": -175.1, "400 °C": -158.5}, "paths": [{"whole_spin": "singlet", "tries": 64, "path": "The lowest found. A lower one may exist.", "stages": [{"no_barrier": "On the potential the free reactants can fall together into the product with no barrier. ωB97X-D3(BJ) single points at 23 places on that approach, from +0 to -313 kJ/mol over those molecules in their lowest spins, show none over 4 kJ/mol, though one between two of them wouldn't show, and that functional and basis tend to bind more than ωB97M-V does."}], "lowest_complexes_found": [{"what": "the reactants' complex", "enthalpy_over_the_free_reactants_at_298_K_kJ_mol": {"ωB97M-V": -115.2, "PW6B95-D3(BJ)": -114.7, "PBE0-D3(BJ)": -110.6, "r²SCAN-D4": -121.0, "range": "10.4 kJ/mol, 9% of their mean size", "signs": "agree"}, "entropy_at_298_K_J_mol_K": -158.4, "parting": ["In–F 2.11 Å, order 0.37"], "forming": ["In–Si 3.10 Å, order 0.08", "Si–F 1.83 Å, order 0.61"], "other_bonds_between_the_two": ["In–F 2.11 Å, order 0.37"], "charge_on_the_first_reactants_atoms_e": 0.08}]}], "rates": {"no_saddle": "The methods enter only by the reaction's free energy, so their agreement says nothing of the rate's error.", "°C": [100, 200, 300, 400], "log10_rate_constant_cm3_per_molecule_and_s": {"hard spheres": [-9.5, -9.4, -9.4, -9.4]}, "ωB97M-V_log10_chance_per_collision": [0.0, 0.0, 0.0, 0.0], "ωB97M-V_limited_at_300_°C_by": "the reactants' meeting, so this is only a ceiling, and the need to line up can make the real rate far lower"}, "doubts": ["A single product has to lose its energy in collisions, so at a reactor's low pressure the rate can be far lower, or the product may fall apart in another way."], "run_times": ["search over shapes, conformers and spins, with the learned potential OrbMol-v2, 3 runs (3 to 7 atoms): 10 to 21 s each on 4 vCPUs (AMD EPYC, Intel Xeon).", "ωB97X-D3(BJ) relaxations and vibrations, and single points in four functionals, in PySCF, 2 runs (3 to 4 atoms): 40 to 51 s each on 4 vCPUs (AMD EPYC).", "ωB97X-D3(BJ) relaxations and vibrations, and single points in four functionals, in PySCF (7 atoms): 348 s on 8 vCPUs (AMD EPYC).", "search for a reaction's path, with the learned potential OrbMol-v2 (7 atoms): 70 s on 16 vCPUs (Intel Xeon).", "ωB97X-D3(BJ) single points along a path, in PySCF (7 atoms): 176 s on 8 vCPUs (AMD EPYC).", "ωB97X-D3(BJ) relaxation of a complex, its vibrations, and single points in four functionals, in PySCF (7 atoms): 309 s on 8 vCPUs (Intel Xeon).", "CCSD(T) in a triple-zeta basis, and MP2 in that and a quadruple-zeta one, in PySCF, 2 runs (3 to 4 atoms): 43 to 72 s each on 4 vCPUs (AMD EPYC).", "CCSD(T) in a triple-zeta basis, and MP2 in that and a quadruple-zeta one, in PySCF (7 atoms): 534 s on 16 vCPUs (AMD EPYC)."]}